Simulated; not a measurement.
{"film": "amorphous InGaZnO₄ of low density (5.24 g/cm³)", "defect": "one Cl in place of an O", "series": "Cl atoms in place of O in amorphous InGaZnO₄ of low density (5.24 g/cm³), from site to site", "method": "Plane-wave PAW DFT in our DFT code, at the one k-point (¼, ¼, ¼) and at the film's own fixed lattice. r²SCAN found the structures, with the middle of a smooth cutoff at 330 eV in the searches and then at 540 eV. HSE06, DD-PBE0 and HISS are single points at those structures, at 510 eV. DD-PBE0 has 1/ε∞ = 0.307 of exact exchange, by the film's calculated ε∞, and HISS is a double range-separated hybrid. An even number of electrons was relaxed without spin, and then tested for a lower magnetic state in r²SCAN, but not in the hybrids. \"HSE06, relaxed\" is no single point, but has each structure converged again in HSE06. At each charge DFT relaxed starting structures about the site. Where a first round of those gave a form of the wanted sort, with an even number of electrons, a learned potential proposed more. The lowest form of that sort was taken, which needn't be the lowest in the cell. Where hops were searched, it then settled, step by step, into any lower minimum that it reaches with its charge kept, either over less than 0.2 eV or, if that minimum is no hop away, by a way no higher than its lowest hop. The film wasn't annealed about it. At +1 it's the ion Cl⁻ at the chosen O's site, or within 2.5 Å of it. At −1, r²SCAN searched for a form that traps two further electrons on metals, of which one lies within 4.2 Å of that site or of the ion. Where there is none, or the level (+1/−1) lies over the conduction edge, it's a shallow donor as far as this search shows, and any such trap is at most metastable. Its starts had the ion at or beside its site, so that form and level are for an ion that has had no time to diffuse away. Parting into a neutral vacancy and a distant ion is often lower, and is estimated apart, where both were calculated. That adds the vacancy's formation energy to that of the added ion that is its cell's lowest in r²SCAN, with no interaction or barrier. Charge 0 wasn't searched, since all three traps of one electron that we tested gave it to the band in a larger cell. A hop moves the defect by over 1.5 Å, or changes which anions are bonded to each other. It keeps its charge all the way, and in r²SCAN has a barrier back of at least 0.15 eV. Ways on which the charge leaves for a band weren't aimed at, and don't count. A move of under 2.5 Å counts only if the ion both loses a metal and gains one. Changing places with an O was hardly searched. A hop may only cross the void that it's in, and leaving that can take several times as much, so the lowest doesn't show how mobile it is. Its hops were aimed at places between the film's atoms. Most leave its own site vacant, though an O may move in. Those by way of a second vacancy, which may be far lower, weren't searched. A hop's barrier is r²SCAN's highest saddle over the start, with no zero-point energy or correction for images. Where it has several, those within 0.1 eV of that one were tested too, and some lower ones, as where its prefactor is large. Its rate adds the waiting time over any of them that lengthens the wait by a quarter or more in some method. An untested one may still be the slowest. A rate is along that one way, and counts no time in any minimum but the start. A hop's end may fall further. A single hop may be undone, so these aren't the activation energies of diffusion. Climbing-image nudged elastic bands (NEBs) ran towards the likeliest neighbouring minima. A saddle was sought at each hump, and any that converged was relaxed down both sides, until saddles, or NEBs with no hump, joined the two ends, or a few rounds had run. The lowest hops found are given, with each sort of end in turn. Rates are from harmonic transition-state theory with quantum modes and no thermal expansion, times Skodje and Truhlar's tunnelling factor for a parabolic barrier. A prefactor is one saddle's rate divided by exp(−barrier/kT), so it includes the zero-point energy, which the barrier leaves out. Every method's rate has r²SCAN's prefactor, in which any other mode within 15 cm⁻¹ of zero counts as 15. The modes are the whole cell's, at the lower cutoff. Structures and charges are r²SCAN's. A way that was still unjoined after a few rounds of NEBs was dropped, unless those put it under every joined hop, in which case more were run. In, Ga and Zn count as bonded to O, F or N within 2.65, 2.35 and 2.5 Å, and to Cl within 0.35 more. Two anions are bonded within 2.1 Å, or 2.3 with Cl. A metal's count of O leaves out an added O₂. Its bond to O is broken or made if it passes that length by 0.15 Å on both sides.", "film's_making": "The film is modelled by 8 cubic, periodic and stoichiometric cells of 168 atoms, with no surface and no hydrogen of their own. A learned potential cooled each from a melt, at 10 K/ps from 1,900 to 700 K, in a swollen box that it then released, which left it less dense, with wider voids. r²SCAN relaxed the cells to zero pressure, though a cube keeps a shear stress of about 1 GPa, and aged them: it put a vacancy (neutral, and +2) or a proton at each O, or a hydride beside each metal atom, relaxed, undid that and relaxed again, and kept any form that was over 0.04 eV lower with no O–O or metal–metal bond. A wider search can still find lower ones. A sputtered or ALD film isn't made so, and its structure may differ.", "known_errors": "At 14 sites of seven such defects in two compositions, r²SCAN's search was repeated with about twice the starts and paths. Two, of F and Cl in an O's place, found lower starts and hadn't ended. Of the others' 14 lowest barriers, eight stayed within 0.05 eV, and six fell, by 3 to 23%, so a lower hop is often missed. Converged again in cells four times as large, in r²SCAN at the lower cutoff, 13 barriers moved by 0.06 eV (root mean square; 4% of their mean), and one of them by about 20%. Another, which moves 26 atoms, didn't converge there. At the same structures, 94 r²SCAN barriers, none of them O₂'s, differed in VASP by 0.05 eV (root mean square; 4% of their mean), and the oxide ion's by 9%. Against the RPA at the same structures, 131 barriers of F, Cl, N₂ and the oxide ion differed by 8% in r²SCAN, 4% in HSE06, 5% in DD-PBE0 and 14% in HISS (root mean squares, over their mean of 1.3 eV). These defects' prefactors weren't tested, and nor was the harmonic approximation.", "lab_check": "We know of no measured barrier or rate that is surely this defect's, so these values are unchecked.", "cell": {"atoms": "In24 Ga24 Zn24 O96", "side_Å": 13.43, "film's_density_g/cm³": 5.24}, "site": "cell 7, site 142 (Ga2Zn2), an O that was chosen at random, apart from its cell's others", "charges": [{"charge": "+1", "start": {"it_is": "a chloride ion", "its_anions": [{"atom": "Cl", "its_metals_(and_how_many_O_each_has)": "Zn at 2.33 Å (3 O), In at 2.72 Å (4 O), In at 2.83 Å (5 O)", "Bader_charge_e": -0.69}]}, "search": "72 relaxations at neighbouring places, 14 NEBs and 15 saddles, some of which may be the same", "hops": [{"hop": "Cl shifts within its site", "its_move_Å": 2.3, "its_metals": {"kept": "Zn", "lost": "In2", "gained": "GaZn"}, "from_its_site_at_the_start_and_the_end_Å": [2.6, 0.4], "an_O_ends_within_1_Å_of_where_it_was": false, "saddles_on_the_way": 1, "film's_change": {"furthest_move": "Cl by 2.30 Å", "move_over_0.5_Å": "1 Cl, 1 Ga, 2 O and 1 In", "bonds_broken": "1 Ga–O", "bonds_made": "1 In–O"}, "saddle": {"its_unstable_mode_moves_most": "Cl", "its_anions": [{"atom": "Cl", "its_metals_(and_how_many_O_each_has)": "Zn at 2.31 Å (3 O)", "Bader_charge_e": -0.7}], "atoms_within_3.5_Å_of_the_moving_Cl_xyz": "Cl 0.00 0.00 0.00; Zn -1.82 0.09 -1.42; Ga 0.53 -0.31 2.64; Zn 2.81 -0.54 0.28; O 1.96 -1.13 1.92; O 1.16 1.72 -2.21; O -2.92 -0.80 -0.17; O -0.95 -1.37 2.59; O 2.85 1.37 0.30; Ga 1.86 2.52 -0.67; O 2.70 -0.96 -1.61; O -1.82 1.89 -2.16; Ga 2.00 0.23 -2.82", "imaginary_wavenumber_cm⁻¹": 67}, "end": {"it_is": "a chloride ion", "its_anions": [{"atom": "Cl", "its_metals_(and_how_many_O_each_has)": "Ga at 2.25 Å (3 O), Zn at 2.62 Å (3 O), Zn at 2.72 Å (3 O)", "Bader_charge_e": -0.65}]}, "end_over_the_start_eV": {"r²SCAN": 0.29, "HSE06": 0.28, "DD-PBE0": 0.29, "HISS": 0.28, "HSE06, relaxed": 0.24}, "barrier_eV": {"r²SCAN": 0.49, "HSE06": 0.49, "DD-PBE0": 0.49, "HISS": 0.49, "HSE06, relaxed": 0.47}, "barrier's_range_across_methods": {"eV": 0.02, "percent_of_their_mean": 4}, "zero-point_change_eV": -0.02, "rates": {"100 °C": {"prefactor_THz": 21.0, "log10_of_the_rate_per_second": {"r²SCAN": 6.7, "HSE06": 6.7, "DD-PBE0": 6.7, "HISS": 6.6, "HSE06, relaxed": 6.9}, "range_in_decades": 0.3}, "250 °C": {"prefactor_THz": 21.0, "log10_of_the_rate_per_second": {"r²SCAN": 8.6, "HSE06": 8.6, "DD-PBE0": 8.6, "HISS": 8.6, "HSE06, relaxed": 8.8}, "range_in_decades": 0.2}, "400 °C": {"prefactor_THz": 21.0, "log10_of_the_rate_per_second": {"r²SCAN": 9.6, "HSE06": 9.7, "DD-PBE0": 9.7, "HISS": 9.6, "HSE06, relaxed": 9.8}, "range_in_decades": 0.2}}}], "notes": ["While its hops were searched, it settled 0.50 eV under the first search's lowest form, in r²SCAN, and they start from there."]}], "note_on_the_runs": "A run of rough relaxations has up to four, with the time of all and the steps of the longest.", "run_times": ["rough r²SCAN relaxations of a search, in our DFT code, 20 runs (168 atoms): 378 to 2,027 s each on 4 vCPUs (AMD EPYC, AMD EPYC 9755, Intel Xeon).", "rough r²SCAN bands, with their saddles and descents, in our DFT code, 14 runs (168 atoms): 236 to 5,622 s each on 4 vCPUs (AMD EPYC, Intel Xeon).", "r²SCAN saddle search and single point, in our DFT code (168 atoms): 654 s on 8 vCPUs (Intel Xeon).", "single points in HSE06, DD-PBE0, HISS, with the search for lower states, in our DFT code, 2 runs (168 atoms): 41 to 46 s each on one H100.", "HSE06 saddle search and single point, in our DFT code (168 atoms): 34 s on one H100.", "r²SCAN relaxation and single point, in our DFT code (168 atoms): 614 s on 8 vCPUs (Intel Xeon).", "HSE06 relaxation and single point, in our DFT code (168 atoms): 23 s on one H100.", "the whole cell's rough r²SCAN force constants, by finite differences, in our DFT code, 2 runs (168 atoms): 190 to 221 s each on one H100."]}